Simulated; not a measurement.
{"formula": "RaGaAlO4", "space_group": "P321", "property": "band gap", "method": {"name": "HSE06, without phonons or spin–orbit coupling, but for the values that name the coupling", "program": "dft", "known_error": "In our tests on crystals other than halides to which it gave 4 to 6 eV, HSE06 missed 14 measured band gaps by 0.4 eV on average, nearly always too narrow, and 28 edges of absorption by as much, either way."}, "notes": ["The change that spin–orbit coupling makes to the gap is from HSE06 made self-consistent with it.", "The remaining notes are on the crystal's structure and ground state.", "Nearly all the compounds of Ra from which the hull is built are copies of like elements' compounds, so a missing competing phase is likelier than usual."], "structure": {"cell": {"a": 5.321, "c": 9.117}, "sites": [["Ra", "2c", 0, 0, 0.2468], ["Ga", "2d", "1/3", "2/3", 0.4461], ["Al", "2d", "1/3", "2/3", 0.0531], ["O", "2d", "1/3", "2/3", 0.2452], ["O", "3e", 0.3683, 0, 0], ["O", "3f", 0.6632, 0, 0.5]], "relaxed_in": "r²SCAN", "starting_structure": "a guess, made by putting other elements into another crystal's structure, with its cell estimated from like compounds, by learned potentials and a fit to DFT's volumes"}, "values": {"band_gap_eV": 4.92, "gap_type": "indirect", "valence_top_at": "M", "conduction_bottom_at": "Γ", "least_direct_gap_eV": 5.0, "least_direct_gap_at": "Γ", "band_gap_with_spin_orbit_eV": 4.9, "least_direct_gap_with_spin_orbit_eV": 4.97}, "ground_state": {"method": "r²SCAN", "program": "dft", "energy_above_hull_meV_per_atom": 6, "band_gap_eV": 3.86, "band_gap_with_spin_orbit_eV": 3.84, "magnetic_order": "none"}, "notes_on_the_results": {"notes": ["The remaining notes are on the crystal's structure and ground state.", "The crystal's relaxation began in space group C2 with 14 atoms in the primitive cell, and ended within 0.03 Å of the higher symmetry of space group P321."]}, "run_times": {"this_property": ["HSE06 single point with band energies, 2 runs (14 atoms, 24 k-points): 10 s (bands at 1 k-point) and 64 s (bands at 3 k-points) on 16 vCPUs.", "HSE06+SOC single point with band energies (14 atoms, 24 k-points, bands at 1 k-point): 6.5 min on 32 vCPUs (Intel Xeon).", "Together these used 3.8 vCPU-hours."]}}